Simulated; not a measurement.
{"material": "P6₃/mmc MoS₂(0001) on R-3 ZnPdF₆(01-12)", "family": "junctions of semiconductors and insulators", "design": {"substrate": "ZnPdF6", "film": "MoS2", "fit": 1}, "method": "One abrupt interface between two stoichiometric slabs in vacuum, at 0 K, with the film strained to the substrate. Indices are on the axes of each space group's standard setting. Each crystal was relaxed beforehand in r²SCAN+rVV10 in VASP. The learned potential PET-MAD ranked its faces and endings, and with D3 chose the arrangement, and but for magnetic metals and some other magnets set the film's thinning and inner displacements and each slab's far face, which DFT holds as they are. r²SCAN+rVV10 in our DFT code (PAW, 480 eV, dipole correction) relaxed up to 6 Å on each side of the interface, and the same atoms of each slab alone, for up to three pairs of endings. The values are those of the pair with the highest work of separation less the cost of its two cuts, which is the potential's less what the bare slabs gain in DFT. Band edges are those of the unstrained bulk crystals in HSE06, plus any spin–orbit shift from r²SCAN in VASP, lined up by the atoms' potentials in each slab's middle, and followed to the interface along any field there.", "check_against_measurements": {"summary": "The valence offsets were compared with published measurements on 103 pairs, whatever face was measured, and the conduction offsets on 40, many of them derived from measured gaps. They were 0.91 and 0.93 eV off (root mean square). Half of the valence offsets were within 0.38 eV, but 19 missed by over 1 eV, and the worst by 3.9 eV. Sorted afterwards, those with a face that is said to be made neutral by a partly filled plane, or with a warning of a field, did no better than predicting no change, and those with a gap of over 6 eV were about 1.2 eV off. The work and the dipole are unchecked. About a fifth of the library was added after this comparison: most of its magnets, ordered alloys and semimetals, every crystal of over 24 atoms, and those with Pr, Nd or a noble gas.", "properties": {"valence offset": {"bar": "missed, with a mean error in a change of 0.92 eV, against a bar of 0.35 and 1.76 for predicting no change", "least_change_taken_as_resolved": "0.95 eV"}, "conduction offset": {"bar": "missed, with a mean error in a change of 0.70 eV, against a bar of 0.35 and 1.42 for predicting no change", "least_change_taken_as_resolved": "0.95 eV"}}}, "known_limit": "Our DFT code often warns that a k-mesh, which is shifted off Γ, lacks the crystal's symmetry. For 107 bulk crystals with that warning, the HSE06 gaps were within 0.1 eV of VASP's. Its effect on the slabs is untested.", "warnings": ["Nothing tests how far the two crystals would react in time, or whether this interface could be grown. Other faces, endings or oxygen contents can give very different values."], "caution": "Some of these results are doubtful; see the notes after them.", "substrate": {"formula": "ZnPdF6", "space_group": "R-3", "lattice_lengths_A": [4.864, 4.864, 13.649], "face": "(01-12)", "cells_in_the_ending": 1, "outer_planes_before_relaxing": "F, F₂ at 1.2 Å, ZnPd at 1.7 Å, F₂ at 2.3 Å (the cut goes through a plane of F₂, and leaves it partly filled, with F)", "on_the_relaxed_bare_face": "each element's outermost atom lies at a depth of 0.0 Å for F, 1.7 Å for Pd and 1.9 Å for Zn", "hse06_gap_eV": 3.9, "r2scan_rvv10_gap_without_spin_orbit_coupling_eV": 2.19, "spin_orbit_coupling_included": true, "bare_ionisation_energy_eV": 11.01, "bare_electron_affinity_eV": 7.11}, "film": {"formula": "MoS2", "space_group": "P6_3/mmc", "lattice_lengths_A": [3.175, 3.175, 12.402], "face": "(0001)", "cells_in_the_ending": 1, "outer_planes_before_relaxing": "S, Mo at 1.6 Å", "on_the_relaxed_bare_face": "each element's outermost atom lies at a depth of 0.0 Å for S and 1.6 Å for Mo", "note": "The lattice lengths are the unstrained crystal's, and the bare levels the strained film's.", "hse06_gap_eV": 1.45, "r2scan_rvv10_gap_without_spin_orbit_coupling_eV": 1.01, "spin_orbit_coupling_included": true, "bare_ionisation_energy_eV": 5.71, "bare_electron_affinity_eV": 4.27}, "fit": "6 cells of MoS₂(0001) on 2 of ZnPdF₆(01-12), with [1-100] along [01-1-1], in 52.0 Å² and 168 atoms; the film is strained by +2.1% and −2.8% in the plane and +0.9% along its normal", "values": {"valence_offset_eV": 3.28, "conduction_offset_eV": 0.83, "work_of_separation_J_per_m2": 0.29, "shortest_distance_across_A": 2.77, "interface_dipole_eV": -2.01, "alignment": "staggered (type II), with the lower conduction edge in ZnPdF₆ and the higher valence edge in MoS₂"}, "standard_errors": {"valence_offset_eV": 0.2, "conduction_offset_eV": 0.2, "interface_dipole_eV": 0.2}, "definitions": {"valence_offset_eV": "The film's valence edge less the substrate's.", "conduction_offset_eV": "The film's conduction edge less the substrate's.", "work_of_separation_J_per_m2": "The energy to part the interface into two relaxed slabs, with the film still strained.", "shortest_distance_across_A": "The shortest distance between an atom of the substrate and one of the film.", "interface_dipole_eV": "How far joining raises the film's levels against the substrate's, from where a common vacuum level puts them.", "standard_errors": "Rough allowances for tied endings, a field in a slab, charge in r²SCAN's bands or a semimetal's gap on the k-mesh. They aren't statistical, and leave out the method's own error."}, "search": ["the learned potential PET-MAD, with D3's dispersion, relaxed 32 placings, and has a work of separation of 0.50 J/m² for this one", "ZnPdF₆ ends, before relaxing and in one cell of its face, in F, F₂ at 1.2 Å, ZnPd at 1.7 Å, F₂ at 2.3 Å (the cut goes through a plane of F₂, and leaves it partly filled, with F)", "MoS₂ ends, before relaxing and in one cell of its face, in S, Mo at 1.6 Å"], "other_endings": [], "bonding": "shortest distance across 2.77 Å (S–F, the film's atom first); contacts within 1.17 times their covalent radii and 0.7 Å of both atoms' shortest: none", "structure": {"cell_A": [[0.0, 5.347, 0.0], [-9.729, 0.0, 0.0], [0.0, 0.0, 60.48]], "symbols": "F F F Zn Pd F F F F F F Zn Pd F F F F F F Zn Pd F F F F F F Zn Pd F F F F F F Zn Pd F F F F F F Zn Pd F F F F F F Zn Pd F F F F F F Zn Pd F F F F F F Zn Pd F F F F F F Zn Pd F F F F F F Zn Pd F F F F F F Zn Pd F F F S Mo S S Mo S S Mo S S Mo S S Mo S S Mo S S Mo S S Mo S S Mo S S Mo S S Mo S S Mo S S Mo S S Mo S S Mo S S Mo S S Mo S S Mo S S Mo S S Mo S S Mo S S Mo S S Mo S S Mo S", "substrate_atoms": 96, "positions_from_the_learned_potential_A": [[-4.17, 2.52, 7.5], [-1.56, 3.33, 8.66], [-0.88, 0.67, 8.64], [-2.36, 4.96, 9.4], [-4.88, 2.31, 9.2], [-4.03, 3.96, 9.74], [-3.33, 1.28, 9.73], [-0.75, 2.07, 11.02], [-1.61, 4.76, 11.19], [-3.97, 0.15, 12.3], [-3.23, 2.87, 12.33], [-4.88, 1.85, 12.87], [-2.43, 4.52, 12.91], [-1.64, 0.83, 13.46], [-0.87, 3.56, 13.48], [-3.2, 4.28, 14.65], [-4.1, 1.62, 14.74], [-1.56, 2.34, 15.91], [-0.8, 5.07, 15.93], [-2.43, 4.05, 16.49], [-4.86, 1.38, 16.49], [-4.07, 3.04, 17.04], [-3.3, 0.42, 17.06], [-0.77, 1.15, 18.23], [-1.66, 3.83, 18.33], [-4.0, 4.55, 19.5], [-3.23, 1.94, 19.51], [-4.86, 0.92, 20.07], [-2.43, 3.59, 20.07], [-1.64, 5.25, 20.63], [-0.87, 2.63, 20.65], [-3.2, 3.36, 21.82], [-4.1, 0.7, 21.91], [-1.56, 1.42, 23.08], [-0.8, 4.15, 23.1], [-2.42, 3.13, 23.67], [-4.86, 0.46, 23.64], [-4.04, 2.1, 24.24], [-3.33, 4.81, 24.27], [-0.83, 0.23, 25.37], [-1.63, 2.94, 25.57], [-3.92, 3.62, 26.87], [-3.19, 0.95, 26.75], [-4.87, 5.33, 27.08], [-2.36, 2.6, 27.34], [-1.48, 4.22, 28.0], [-0.82, 1.56, 27.92], [-3.11, 2.24, 29.05], [-9.03, 2.52, 7.5], [-6.42, 3.33, 8.66], [-5.75, 0.67, 8.64], [-7.23, 4.96, 9.4], [-0.01, 2.31, 9.2], [-8.9, 3.96, 9.74], [-8.2, 1.28, 9.73], [-5.62, 2.07, 11.02], [-6.48, 4.76, 11.19], [-8.84, 0.15, 12.3], [-8.1, 2.87, 12.33], [-0.01, 1.85, 12.87], [-7.29, 4.52, 12.91], [-6.5, 0.83, 13.46], [-5.73, 3.56, 13.48], [-8.06, 4.28, 14.65], [-8.96, 1.62, 14.74], [-6.43, 2.34, 15.91], [-5.66, 5.07, 15.93], [-7.3, 4.05, 16.49], [0.0, 1.38, 16.49], [-8.93, 3.04, 17.04], [-8.17, 0.42, 17.06], [-5.63, 1.15, 18.23], [-6.53, 3.83, 18.33], [-8.86, 4.55, 19.5], [-8.09, 1.94, 19.51], [0.0, 0.92, 20.07], [-7.3, 3.59, 20.07], [-6.5, 5.25, 20.63], [-5.73, 2.63, 20.65], [-8.06, 3.36, 21.82], [-8.96, 0.7, 21.91], [-6.43, 1.42, 23.08], [-5.66, 4.15, 23.1], [-7.29, 3.13, 23.67], [-9.73, 0.46, 23.64], [-8.91, 2.1, 24.24], [-8.2, 4.81, 24.28], [-5.71, 0.21, 25.36], [-6.52, 2.88, 25.57], [-8.78, 3.64, 26.89], [-8.06, 0.96, 26.88], [-0.03, 5.3, 27.09], [-7.2, 2.62, 27.37], [-6.31, 4.26, 27.96], [-5.66, 1.58, 27.94], [-7.87, 2.43, 29.13], [-5.75, 1.71, 52.98], [-4.13, 0.84, 51.42], [-5.75, 1.71, 49.86], [-4.12, 0.84, 46.82], [-5.74, 1.72, 45.26], [-4.12, 0.84, 43.7], [-5.75, 1.72, 40.56], [-4.13, 0.84, 39.0], [-5.75, 1.72, 37.44], [-4.14, 0.86, 34.41], [-5.76, 1.72, 32.84], [-4.13, 0.85, 31.29], [-8.99, 1.71, 52.98], [-7.37, 0.84, 51.42], [-8.99, 1.71, 49.86], [-7.37, 0.84, 46.82], [-8.99, 1.72, 45.26], [-7.37, 0.84, 43.7], [-8.99, 1.72, 40.56], [-7.37, 0.84, 39.0], [-8.99, 1.72, 37.44], [-7.38, 0.85, 34.41], [-9.01, 1.73, 32.85], [-7.38, 0.84, 31.3], [-7.37, 4.39, 52.98], [-5.75, 3.51, 51.42], [-7.37, 4.38, 49.86], [-5.74, 3.51, 46.82], [-7.37, 4.39, 45.26], [-5.74, 3.51, 43.7], [-7.37, 4.39, 40.56], [-5.75, 3.52, 39.0], [-7.37, 4.39, 37.44], [-5.76, 3.52, 34.41], [-7.38, 4.4, 32.85], [-5.75, 3.52, 31.29], [-2.5, 1.71, 52.98], [-0.88, 0.84, 51.42], [-2.5, 1.71, 49.86], [-0.88, 0.84, 46.82], [-2.5, 1.72, 45.26], [-0.88, 0.84, 43.7], [-2.51, 1.72, 40.56], [-0.89, 0.84, 39.0], [-2.51, 1.72, 37.44], [-0.89, 0.87, 34.42], [-2.5, 1.74, 32.85], [-0.89, 0.86, 31.29], [-0.88, 4.39, 52.98], [-8.99, 3.51, 51.42], [-0.88, 4.38, 49.86], [-8.99, 3.51, 46.82], [-0.88, 4.39, 45.26], [-8.99, 3.51, 43.7], [-0.89, 4.39, 40.56], [-8.99, 3.52, 39.0], [-0.89, 4.39, 37.44], [-9.0, 3.53, 34.42], [-0.89, 4.42, 32.87], [-9.02, 3.54, 31.31], [-4.12, 4.39, 52.98], [-2.5, 3.51, 51.42], [-4.13, 4.38, 49.86], [-2.5, 3.51, 46.82], [-4.12, 4.39, 45.26], [-2.5, 3.51, 43.7], [-4.13, 4.39, 40.56], [-2.51, 3.52, 39.0], [-4.13, 4.39, 37.44], [-2.51, 3.53, 34.42], [-4.13, 4.4, 32.85], [-2.49, 3.55, 31.32]], "relaxed_positions_A": [[-4.17, 2.52, 7.5], [-1.56, 3.33, 8.66], [-0.88, 0.67, 8.64], [-2.36, 4.96, 9.4], [-4.88, 2.31, 9.2], [-4.03, 3.96, 9.74], [-3.33, 1.28, 9.73], [-0.75, 2.07, 11.02], [-1.61, 4.76, 11.19], [-3.97, 0.15, 12.3], [-3.23, 2.87, 12.33], [-4.88, 1.85, 12.87], [-2.43, 4.52, 12.91], [-1.64, 0.83, 13.46], [-0.87, 3.56, 13.48], [-3.2, 4.28, 14.65], [-4.1, 1.62, 14.74], [-1.56, 2.34, 15.91], [-0.8, 5.07, 15.93], [-2.43, 4.05, 16.49], [-4.86, 1.38, 16.49], [-4.07, 3.04, 17.04], [-3.3, 0.42, 17.06], [-0.77, 1.15, 18.23], [-1.66, 3.83, 18.33], [-4.0, 4.55, 19.5], [-3.23, 1.94, 19.51], [-4.86, 0.92, 20.07], [-2.43, 3.59, 20.07], [-1.64, 5.25, 20.63], [-0.87, 2.63, 20.65], [-3.2, 3.36, 21.82], [-4.1, 0.7, 21.91], [-1.56, 1.42, 23.08], [-0.8, 4.15, 23.1], [-2.42, 3.13, 23.69], [-4.87, 0.46, 23.64], [-4.06, 2.1, 24.22], [-3.33, 4.83, 24.24], [-0.82, 0.23, 25.36], [-1.64, 2.94, 25.53], [-3.93, 3.64, 26.83], [-3.21, 0.95, 26.72], [-4.88, 5.33, 27.11], [-2.38, 2.59, 27.32], [-1.5, 4.22, 27.96], [-0.82, 1.56, 27.88], [-3.13, 2.24, 29.0], [-9.03, 2.52, 7.5], [-6.42, 3.33, 8.66], [-5.75, 0.67, 8.64], [-7.23, 4.96, 9.4], [-0.01, 2.31, 9.2], [-8.9, 3.96, 9.74], [-8.2, 1.28, 9.73], [-5.62, 2.07, 11.02], [-6.48, 4.76, 11.19], [-8.84, 0.15, 12.3], [-8.1, 2.87, 12.33], [-0.01, 1.85, 12.87], [-7.29, 4.52, 12.91], [-6.5, 0.83, 13.46], [-5.73, 3.56, 13.48], [-8.06, 4.28, 14.65], [-8.96, 1.62, 14.74], [-6.43, 2.34, 15.91], [-5.66, 5.07, 15.93], [-7.3, 4.05, 16.49], [0.0, 1.38, 16.49], [-8.93, 3.04, 17.04], [-8.17, 0.42, 17.06], [-5.63, 1.15, 18.23], [-6.53, 3.83, 18.33], [-8.86, 4.55, 19.5], [-8.09, 1.94, 19.51], [0.0, 0.92, 20.07], [-7.3, 3.59, 20.07], [-6.5, 5.25, 20.63], [-5.73, 2.63, 20.65], [-8.06, 3.36, 21.82], [-8.96, 0.7, 21.91], [-6.43, 1.42, 23.08], [-5.66, 4.15, 23.1], [-7.29, 3.13, 23.69], [-9.73, 0.46, 23.64], [-8.93, 2.1, 24.22], [-8.19, 4.83, 24.25], [-5.69, 0.21, 25.36], [-6.52, 2.87, 25.52], [-8.79, 3.64, 26.81], [-8.09, 0.96, 26.83], [-0.04, 5.29, 27.12], [-7.22, 2.63, 27.33], [-6.34, 4.27, 27.91], [-5.67, 1.59, 27.9], [-7.92, 2.45, 29.06], [-5.76, 1.7, 53.07], [-4.13, 0.82, 51.51], [-5.76, 1.7, 49.95], [-4.13, 0.83, 46.91], [-5.75, 1.7, 45.35], [-4.13, 0.83, 43.79], [-5.76, 1.71, 40.65], [-4.14, 0.83, 39.09], [-5.76, 1.71, 37.53], [-4.14, 0.87, 34.45], [-5.76, 1.74, 32.89], [-4.14, 0.86, 31.34], [-9.0, 1.7, 53.07], [-7.38, 0.82, 51.51], [-9.0, 1.7, 49.95], [-7.38, 0.83, 46.91], [-9.0, 1.7, 45.35], [-7.38, 0.83, 43.79], [-9.0, 1.71, 40.65], [-7.38, 0.83, 39.09], [-9.0, 1.71, 37.53], [-7.38, 0.86, 34.45], [-9.0, 1.74, 32.9], [-7.38, 0.85, 31.35], [-7.38, 4.37, 53.07], [-5.76, 3.49, 51.51], [-7.38, 4.37, 49.95], [-5.75, 3.5, 46.91], [-7.38, 4.38, 45.35], [-5.75, 3.5, 43.79], [-7.38, 4.38, 40.65], [-5.76, 3.5, 39.09], [-7.38, 4.38, 37.53], [-5.76, 3.53, 34.45], [-7.38, 4.41, 32.9], [-5.76, 3.54, 31.34], [-2.51, 1.7, 53.07], [-0.89, 0.82, 51.51], [-2.51, 1.7, 49.95], [-0.89, 0.83, 46.91], [-2.51, 1.7, 45.35], [-0.89, 0.83, 43.79], [-2.52, 1.71, 40.65], [-0.9, 0.83, 39.09], [-2.52, 1.71, 37.53], [-0.9, 0.88, 34.46], [-2.52, 1.75, 32.9], [-0.9, 0.87, 31.34], [-0.89, 4.37, 53.07], [-9.0, 3.49, 51.51], [-0.89, 4.37, 49.95], [-9.0, 3.5, 46.91], [-0.89, 4.38, 45.35], [-9.0, 3.5, 43.79], [-0.9, 4.38, 40.65], [-9.0, 3.5, 39.09], [-0.9, 4.38, 37.53], [-9.0, 3.54, 34.46], [-0.9, 4.42, 32.92], [-9.02, 3.55, 31.36], [-4.13, 4.37, 53.07], [-2.51, 3.49, 51.51], [-4.13, 4.37, 49.95], [-2.51, 3.5, 46.91], [-4.13, 4.38, 45.35], [-2.51, 3.5, 43.79], [-4.14, 4.38, 40.65], [-2.52, 3.5, 39.09], [-4.14, 4.38, 37.53], [-2.52, 3.54, 34.46], [-4.14, 4.41, 32.9], [-2.51, 3.55, 31.36]], "largest_force_eV_per_A": 0.018}, "notes_on_the_results": {"warnings": ["ZnPdF₆'s bare levels, and so the dipole, are those of its partly filled plane, and may be far from a real surface's. So may the line-up, where the crystals hardly bond.", "In r²SCAN's narrower gaps the two crystals' bands overlap, so charge that passes between them may make the offsets too small."]}, "run_times": ["structure search with the learned potential PET-MAD and D3 (168 atoms): 440 s on 16 vCPUs (AMD EPYC).", "r²SCAN+rVV10 potentials and edges of a bulk crystal in our DFT code, 2 runs (6 to 8 atoms): 5 to 8 s each on 16 vCPUs (AMD EPYC, Intel Xeon).", "HSE06 band edges of a bulk crystal in our DFT code, 2 runs (6 to 8 atoms): 6 to 15 s each on 16 vCPUs (AMD EPYC).", "r²SCAN+rVV10 relaxation of a slab in our DFT code, 3 runs (72 to 168 atoms): 42 to 781 s each on 16 vCPUs (AMD EPYC).", "r²SCAN+rVV10 single point of a slab in our DFT code, 3 runs (72 to 168 atoms): 24 to 197 s each on 16 vCPUs (AMD EPYC)."]}